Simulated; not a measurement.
{"formula": "Ra2Cu2PaSe5", "space_group": "C2/m", "property": "a calculation that gave no result", "of": {"calculation": "an absorption spectrum", "settings": {"gap": "HSE06", "wavelength": 589, "thickness": 500}}, "method": {"name": "an absorption spectrum, for the crystal as relaxed in r²SCAN+rVV10", "program": "dft"}, "notes": ["The remaining notes are on the crystal's structure and ground state.", "Nearly all the compounds of Ra from which the hull is built are copies of like elements' compounds, so a missing competing phase is likelier than usual.", "Few compounds of Pa have been made, so a missing competing phase is likelier than usual.", "A partly filled 5f shell has several states in r²SCAN, and a calculation can end in one that is up to 0.1 eV per atom above the lowest, with another gap and another ranking of the magnetic orders.", "r²SCAN+rVV10 can choose the wrong magnetic order, or give one to a crystal that really has none."], "caution": "The crystal's structure or ground state is in some doubt; see the notes after the results.", "structure": {"cell": {"a": 14.478, "b": 4.219, "c": 9.748, "beta": 115.64}, "sites": [["Ra", "4i", 0.1774, 0, 0.7012], ["Cu", "4i", 0.4518, 0, 0.7104], ["Pa", "2a", 0, 0, 0], ["Se", "2d", 0, 0.5, 0.5], ["Se", "4i", 0.1421, 0, 0.3095], ["Se", "4i", 0.3852, 0, 0.0628]], "relaxed_in": "r²SCAN+rVV10", "starting_structure": "a guess, made by putting other elements into another crystal's structure, with its cell estimated from like compounds, by learned potentials and a fit to DFT's volumes"}, "ground_state": {"method": "r²SCAN+rVV10", "program": "dft", "energy_above_hull_meV_per_atom": 0, "magnetic_order": "antiferromagnetic", "kind_of_order_is_decided_in_this_method": false}, "notes_on_the_results": {"notes": ["It was stopped before it finished.", "The remaining notes are on the crystal's structure and ground state.", "The ground state's moments on protactinium are the spins alone, without the orbital moments that spin–orbit coupling brings. The real moments on protactinium, and their order, may be quite different, or they may vanish.", "The magnetic order is undecided, since the lowest states are too close to rank with confidence.", "In r²SCAN+rVV10, a gap as narrow as this crystal's is often half the real one, or less."]}, "run_times": {"this_calculation": ["r²SCAN+rVV10 single point with independent-particle optics, unfinished (20 atoms, 192 k-points, 140 empty bands, spin-polarised): 5.0 h on 16 vCPUs (Intel Xeon)."]}}